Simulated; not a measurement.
{"series": "Ordered monolayers: R = ethyl; bare α-Al₂O₃(0001); 2.56 molecules per nm²", "what_changes": "the head", "about": "These values are gathered from the members' own records, and the series may have further members that aren't given here. A pair of members is compared in the methods that have both. The methods disagree on it if two put it in opposite orders, each by more than any stated margin, and it's otherwise too close to tell if one is within that margin. Signs are counted likewise. A percentage is null where the mean size is within the margin. Agreement between methods doesn't show that they're right.", "quantities": [{"quantity": "the energy of the equation, per molecule, in eV", "methods_and_checks": ["Plane-wave PAW DFT in VASP 6.6.1, at 0 K with no vibrations. rev-vdW-DF2 relaxed the structures, and r²SCAN+rVV10, optB88-vdW and BEEF-vdW are single points on those. These calculations missed our marks against measured monolayers, as their changes of work function are off by 69 to 87%, mostly too negative, and their energies are unchecked. A second, harder search of 55 random layers found a packing over 0.1 eV lower for 3 of them, by up to 0.3 eV (16%). It moved their changes of work function, which depend strongly on the packing, by about 0.14 eV (12%) on average, and by up to 1.6 eV."], "members": [{"member": "R–COOH → RCOO* + H*", "rev-vdW-DF2": -2.34, "r²SCAN+rVV10": -2.47, "optB88-vdW": -2.49, "BEEF-vdW": -2.16}, {"member": "R–PO(OH)₂ → RPO₃H* + H*", "note": "Protons moved as it relaxed. In each cell the molecules have given 2 to the face, where by the equation they give 1. The values are of the relaxed structure. One of the face's Al has moved by 2.0 Å under the layer, and the values include that change of the face.", "rev-vdW-DF2": -4.54, "r²SCAN+rVV10": -4.83, "optB88-vdW": -4.75, "BEEF-vdW": -4.18}, {"member": "R–SH → RS* + H*", "rev-vdW-DF2": -1.57, "r²SCAN+rVV10": -1.68, "optB88-vdW": -1.7, "BEEF-vdW": -1.41}], "agreement": {"margin": 0.1, "all methods": {"on_each_member's_sign": {"agree": 3, "disagree": 0}, "on_each_pair's_order": {"agree": 3, "disagree": 0}}, "r²SCAN+rVV10 against rev-vdW-DF2": {"on_each_member's_sign": {"agree": 3, "disagree": 0}, "on_each_pair's_order": {"agree": 3, "disagree": 0}, "mean_difference": -0.177, "mean_absolute_difference_as_percent_of_the_mean_size": 6.3, "mean_absolute_difference_in_changes_between_members_as_percent_of_their_mean_size": 6.1}, "optB88-vdW against rev-vdW-DF2": {"on_each_member's_sign": {"agree": 3, "disagree": 0}, "on_each_pair's_order": {"agree": 3, "disagree": 0}, "mean_difference": -0.163, "mean_absolute_difference_as_percent_of_the_mean_size": 5.8, "mean_absolute_difference_in_changes_between_members_as_percent_of_their_mean_size": 2.7}, "BEEF-vdW against rev-vdW-DF2": {"on_each_member's_sign": {"agree": 3, "disagree": 0}, "on_each_pair's_order": {"agree": 3, "disagree": 0}, "mean_difference": 0.233, "mean_absolute_difference_as_percent_of_the_mean_size": 8.3, "mean_absolute_difference_in_changes_between_members_as_percent_of_their_mean_size": 6.7}}}, {"quantity": "the change of work function, in eV", "methods_and_checks": ["Plane-wave PAW DFT in VASP 6.6.1, at 0 K with no vibrations. rev-vdW-DF2 relaxed the structures, and r²SCAN+rVV10, optB88-vdW and BEEF-vdW are single points on those. These calculations missed our marks against measured monolayers, as their changes of work function are off by 69 to 87%, mostly too negative, and their energies are unchecked. A second, harder search of 55 random layers found a packing over 0.1 eV lower for 3 of them, by up to 0.3 eV (16%). It moved their changes of work function, which depend strongly on the packing, by about 0.14 eV (12%) on average, and by up to 1.6 eV."], "members": [{"member": "R–COOH → RCOO* + H*", "rev-vdW-DF2": -0.49, "r²SCAN+rVV10": -0.46, "optB88-vdW": -0.48, "BEEF-vdW": -0.4}, {"member": "R–PO(OH)₂ → RPO₃H* + H*", "note": "Protons moved as it relaxed. In each cell the molecules have given 2 to the face, where by the equation they give 1. The values are of the relaxed structure. One of the face's Al has moved by 2.0 Å under the layer, and the values include that change of the face.", "rev-vdW-DF2": -0.47, "r²SCAN+rVV10": -0.39, "optB88-vdW": -0.46, "BEEF-vdW": -0.37}, {"member": "R–SH → RS* + H*", "rev-vdW-DF2": 1.26, "r²SCAN+rVV10": 1.39, "optB88-vdW": 1.28, "BEEF-vdW": 1.34}], "agreement": {"margin": 0.3, "all methods": {"on_each_member's_sign": {"agree": 3, "disagree": 0}, "on_each_pair's_order": {"agree": 2, "disagree": 0, "too_close_to_tell": 1}}, "r²SCAN+rVV10 against rev-vdW-DF2": {"on_each_member's_sign": {"agree": 3, "disagree": 0}, "on_each_pair's_order": {"agree": 2, "disagree": 0, "too_close_to_tell": 1}, "mean_difference": 0.08, "mean_absolute_difference_as_percent_of_the_mean_size": 10.8, "mean_absolute_difference_in_changes_between_members_as_percent_of_their_mean_size": 5.7}, "optB88-vdW against rev-vdW-DF2": {"on_each_member's_sign": {"agree": 3, "disagree": 0}, "on_each_pair's_order": {"agree": 2, "disagree": 0, "too_close_to_tell": 1}, "mean_difference": 0.0133, "mean_absolute_difference_as_percent_of_the_mean_size": 1.8, "mean_absolute_difference_in_changes_between_members_as_percent_of_their_mean_size": 0.6}, "BEEF-vdW against rev-vdW-DF2": {"on_each_member's_sign": {"agree": 3, "disagree": 0}, "on_each_pair's_order": {"agree": 2, "disagree": 0, "too_close_to_tell": 1}, "mean_difference": 0.09, "mean_absolute_difference_as_percent_of_the_mean_size": 12.2, "mean_absolute_difference_in_changes_between_members_as_percent_of_their_mean_size": 1.1}}}]}